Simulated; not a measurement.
{"film": "amorphous In–Ga–Zn oxide (In:Ga:Zn = 3:1:2)", "defect": "a doubly ionised oxygen vacancy", "series": "Oxygen vacancies in whole cells of amorphous In–Ga–Zn oxides, from film to film", "method": "Plane-wave PAW DFT in our DFT code, at the one k-point (¼, ¼, ¼) and at the film's own fixed lattice. r²SCAN found the structures, with the middle of a smooth cutoff at 330 eV in the searches and then at 540 eV. HSE06, DD-PBE0 and HISS are single points at those structures, at 510 eV. DD-PBE0 has 1/ε∞ = 0.26 of exact exchange, by the film's calculated ε∞, and HISS is a double range-separated hybrid. An even number of electrons was relaxed without spin, and then tested for a lower magnetic state in r²SCAN, but not in the hybrids. \"HSE06, relaxed\" has each structure converged again in HSE06. The search alone was at the k-point (½, ½, ½). A site is named by the metals about its O in the perfect film. A vacancy's site is the O's place that is left over when all O are matched to those by the least movement. The vacancy was relaxed at every O, and again with each near O halfway into it. Further starts came from a learned potential, which relaxed nine hard shakes at every O, and annealed the 16 lowest sites for 16 ps at up to 900 K. The neutral vacancy was relaxed at every O and about the lowest ionised forms, with metals drawn together, but had no anneal of its own, which may raise the level. A neutral form counts only if it keeps its electrons, though one that gives them to the conduction band may lie lower. A minimum or a hop wasn't kept if its atoms that move over 0.5 Å (16 or more, for a neutral form) form a chain across the cell, and so join their own images. A glass can relax for good when it's disturbed. So at low or limiting minima the defect was undone and the film relaxed, and any gain of over 0.05 eV was added back there, and at each minimum that is nearer to that film than to the first. That test can miss a gain, so a low site may still owe some of its depth to one. It can also find a gain that a form hadn't taken, which puts that form too high. A vacancy's O was put back in its own place and in other holes, 24 of them for the lowest sites. Hops between those minima were then tried in rounds, the likeliest to carry the flow first, by nudged elastic bands, and each saddle was converged and relaxed down both sides. It gets the lesser of their gains, and lies no lower than either. A converged elastic band also joins its own ends, at its top, and a low one that failed to was run longer, with twice the images. A band can step over a narrow saddle or a gain, or pass through a minimum or a hop that spans the cell, and so may join its ends too low. A minimum's chain across the cell was counted from the first film. But once the search had ended, up to two refused minima of charge +2 were tested further, if they lay over 0.05 eV under the lowest and had no chain as counted from a film that had relaxed for good. Each was kept if it stayed that low after more tests for a gain, and also after allowing for its change against plain vacancies in a cell four times as large. A gain that those tests found was also added back at any kept minimum that is nearer to its film than to every earlier one. The long-range barrier is the top of the lowest way that was found from a site to its own periodic image, over the cell's lowest site, without the zero-point energy. The diffusivity D is that of one defect in equilibrium on the whole periodic network, as the mean of three axes. The search aims at the lowest way in any direction, so D is often that of one channel, which repeats from cell to cell. Rates are from harmonic transition-state theory with quantum modes and no thermal expansion, times Skodje and Truhlar's tunnelling factor for a parabolic barrier. A prefactor is one saddle's rate divided by exp(−barrier/kT), so it includes the zero-point energy, which the barrier leaves out. Every method's rate has r²SCAN's prefactor, in which any other mode within 15 cm⁻¹ of zero counts as 15. The modes are the whole cell's, at the search's settings. A site's share of the time includes its vibrations' free energy, and a rate from the lowest site counts only for that site's share. Only the sites and saddles that matter most were converged at 540 eV, and have their own hybrids and modes. The rest keep the search's energies, moved as those moved on average, though a hybrid can reorder them by a few tenths of an eV. A linear fit of ours, of the hybrids' energies to interatomic distances, then picked any further minima of charge +2 that a hybrid might put under the lowest, and up to three of those were converged too. One was passed over if it lay in another relaxed film, or if its own or a neighbour's undoing showed a gain in r²SCAN, or by that fit one of over half its depth in a hybrid. No value is the fit's. It also picked saddles to converge, where their assumed heights made a hybrid's way across seem too low or too high. A step's free energy is never taken as lower than that of either end. Where unconverged minima more than halved D in that way, the weightiest were converged too. A missed hop would make D too low, and a missed deeper site too high. A real film also has rarer and deeper sites than one cell, and other defects that trap, so fewer defects should move more slowly there. A formation energy has the Fermi level at the same method's conduction edge, with the atoms at rest, counts O from ½O₂ and H from ½H₂, and has Kumagai and Oba's correction for a charge's images, as the mean over the cell's converged structures at that charge. The level is the Fermi level at which the lowest forms that were found at the two charges tie, wherever they lie in the cell. It's counted from that edge, so one in the gap is negative. D is the vacancy's, as the net flow of O that it carries, and not a tracer's. D at the edge is for the Fermi level at the conduction edge, if the ionised vacancy freely becomes the cell's lowest neutral one, which is assumed not to move. That one's hops would raise it, and a lower neutral form would lower it. It leaves out the charge +1, and the change in vibrations between those two. In, Ga and Zn count as bonded to O within 2.65, 2.35 and 2.5 Å, and to H within 2.45, 2.2 and 2.25. A bond to O is broken or made if it passes that by 0.15 Å on both sides.", "film's_making": "The film is modelled by 7 cubic, periodic and stoichiometric cells of 168 atoms, with no surface and no hydrogen of their own. A learned potential cooled each from a melt, at 10 K/ps from 1,900 to 700 K, at no pressure. 1 more of this film's cells was dropped for beginning to crystallise. r²SCAN relaxed the cells to zero pressure, though a cube keeps a shear stress of about 1 GPa, and aged them: it put a vacancy (neutral, and +2) or a proton at each O, or a hydride beside each metal atom, relaxed, undid that and relaxed again, and kept any form that was over 0.04 eV lower with no O–O or metal–metal bond. A wider search can still find lower ones. A sputtered or ALD film isn't made so, and its structure may differ.", "known_errors": "An ionised vacancy's change fills much of so small a cell, so one cell's figures are rough. In six cells of different compositions, r²SCAN's search went on with more starts at every O, about 65% more hops and a longer anneal at 1,000 K. That found a lower way across in three, by 0.10 to 0.32 eV, and moved the barrier by 0.13 eV (root mean square; 9%) and D at 300 °C by 0.9 of a decade. In 12 cells the lowest site and the two weightiest saddles were converged again in a cell eight times as large, in r²SCAN at the lower cutoff and with no new search. The heights of 19 saddles moved by 0.27 eV (root mean square; 19% of the mean barrier), and by up to 0.8, while 5 didn't converge. None of those cells was of lowered density. A minimum that is nearer to several relaxed films than to the first takes the greatest of their gains, which may be too much. At the search's own sites every method takes r²SCAN's gain, which the lowest has in about a third of the cells. Some of a site's depth in a hybrid may be a gain of the film's that r²SCAN lacks. The remaining tests were of single hops in such films. At the full cutoff and with opposite finite differences, 12 hops' r²SCAN prefactors moved by 0.08 of a decade (root mean square; 20%), but the harmonic approximation itself wasn't tested. At the same structures, 31 r²SCAN barriers differed in VASP by 0.05 eV (root mean square; 6%). Against the RPA at the same structures, 36 barriers of defects with H were on average 12% lower in r²SCAN, and 7 to 8% in HSE06 and DD-PBE0, while HISS's scattered by 12%. For 24 of bare vacancies, the root mean square difference was 5% in HSE06 and DD-PBE0, 10% in r²SCAN and 14% in HISS.", "lab_check": "We found no measured barrier or rate that is known to be this defect's, so these values are unchecked. Models of films' anneals and transistors' drift that were built on like calculations have missed their tests against measurements.", "cell": {"name": "cell 5", "atoms": "In36 Ga12 Zn24 O96", "side_Å": 13.01, "film's_density_g/cm³": 6.19, "defects_per_cm³": "5e+20"}, "search": "687 relaxations and 630 tried hops gave 599 minima and 306 saddles that were kept. Of those, 6 sites and 10 tops were converged at 540 eV and kept, which in r²SCAN at 300 °C have 68% of the defect's time and 79% of the resistance. The main ones are given.", "lowest_sites": [{"site": "O 78 (In2Zn2)", "film's_change": {"furthest_move": "In by 1.29 Å", "move_over_0.5_Å": "4 In, 13 O, 3 Zn and 4 Ga", "bonds_broken": "4 In–O, 3 Ga–O and 4 Zn–O", "bonds_made": "7 In–O, 2 Ga–O and 5 Zn–O"}, "over_the_lowest_eV": {"r²SCAN": 0.0, "HSE06": 0.0, "DD-PBE0": 0.0, "HISS": 0.0, "HSE06, relaxed": 0.0}, "share_of_the_defect's_time_in_r²SCAN": {"100 °C": "12%", "400 °C": "6%"}}, {"site": "O 104 (InGaZn)", "film's_change": {"furthest_move": "O by 1.25 Å", "move_over_0.5_Å": "6 O, 1 Zn and 2 In", "bonds_broken": "2 In–O and 3 Zn–O", "bonds_made": "6 In–O and 3 Zn–O"}, "over_the_lowest_eV": {"r²SCAN": 0.05, "HSE06": 0.22, "DD-PBE0": 0.23, "HISS": 0.4, "HSE06, relaxed": 0.26}, "share_of_the_defect's_time_in_r²SCAN": {"100 °C": "36%", "400 °C": "24%"}}], "lowest_way_across_in_r²SCAN": {"steps": 13, "sites": "O 118 (In2Zn), O 113 (In3Zn), O 82 (In3), O 134 (In3Zn), O 135 (In2GaZn), O 85 (InGaZn2), O 109 (In2Ga), O 118 (In2Zn)"}, "limiting_steps": [{"step": "O moves into the vacancy", "top": "a saddle", "sites": ["In2Zn2", "In2Zn"], "O_moves_Å": 1.95, "film's_change": {"furthest_move": "O by 1.95 Å", "move_over_0.5_Å": "3 O, 1 Zn and 1 In", "bonds_broken": "4 In–O and 1 Zn–O", "bonds_made": "4 In–O and 4 Zn–O"}, "moving_O's_metals": "Zn at 1.86 Å (4 O), In at 2.17 Å (6 O), In at 2.36 Å (5 O)", "atoms_within_3.5_Å_of_the_moving_O_xyz": "O 0.00 0.00 0.00; Zn 0.51 0.64 1.67; In 0.01 -1.75 -1.28; In -1.36 0.78 -1.77; O 0.49 0.01 -2.46; Zn -2.31 -1.07 0.69; In 1.95 1.35 -1.30; O -2.29 -1.05 -1.19; O 0.29 -0.88 3.01; O -1.12 2.70 -1.21; O -0.40 2.35 2.13; O 0.13 -3.21 0.30; Zn 0.59 -2.57 2.13; O -2.51 -0.24 2.32", "imaginary_wavenumber_cm⁻¹": 173, "over_the_lowest_site_eV": {"r²SCAN": 1.11, "HSE06": 1.27, "DD-PBE0": 1.29, "HISS": 1.59, "HSE06, relaxed": 1.28}, "prefactor_from_r²SCAN's_lowest_site_THz": {"100 °C": 320.0, "200 °C": 260.0, "300 °C": 230.0, "400 °C": 220.0}, "share_of_the_network's_resistance_in_r²SCAN": {"100 °C": "50%", "400 °C": "41%"}}, {"step": "O moves into the vacancy", "top": "a saddle", "sites": ["InGaZn2", "In2GaZn"], "O_moves_Å": 1.76, "film's_change": {"furthest_move": "O by 1.76 Å", "move_over_0.5_Å": "7 O, 3 Zn and 2 In", "bonds_broken": "4 In–O, 1 Ga–O and 5 Zn–O", "bonds_made": "6 In–O and 4 Zn–O"}, "moving_O's_metals": "Ga at 1.90 Å (5 O), Zn at 1.98 Å (4 O), In at 2.07 Å (5 O)", "atoms_within_3.5_Å_of_the_moving_O_xyz": "O 0.00 0.00 0.00; Ga 0.69 1.73 0.37; Zn -0.53 -0.37 -1.87; In -0.35 -0.72 1.91; O -1.10 1.69 1.51; In -2.54 1.00 0.21; O 1.79 0.66 -2.05; O -0.02 2.66 -1.07; O -2.49 -0.35 -1.38; O -0.57 -2.63 1.02; Ga 0.57 -2.83 -0.39; O 2.51 1.32 0.73; O 0.31 -2.13 -2.07; O 2.40 -2.28 -0.31; O 1.29 -0.41 3.09", "imaginary_wavenumber_cm⁻¹": 41, "over_the_lowest_site_eV": {"r²SCAN": 1.06, "HSE06": 1.05, "DD-PBE0": 1.07, "HISS": 1.21}, "prefactor_from_r²SCAN's_lowest_site_THz": {"100 °C": 120.0, "200 °C": 120.0, "300 °C": 110.0, "400 °C": 110.0}, "share_of_the_network's_resistance_in_r²SCAN": {"100 °C": "18%", "400 °C": "14%"}, "sets_the_barrier_in": ["DD-PBE0", "HSE06, relaxed"], "notes": ["Here, a run in relaxed HSE06 failed."]}, {"step": "O moves into the vacancy", "top": "a saddle", "sites": ["InGaZn", "In2Zn2"], "O_moves_Å": 1.6, "film's_change": {"furthest_move": "O by 1.65 Å", "move_over_0.5_Å": "6 O, 1 Zn and 1 In", "bonds_broken": "5 In–O and 2 Zn–O", "bonds_made": "2 In–O, 1 Ga–O and 1 Zn–O"}, "moving_O's_metals": "Zn at 1.88 Å (4 O), In at 2.04 Å (5 O), In at 2.63 Å (6 O)", "atoms_within_3.5_Å_of_the_moving_O_xyz": "O 0.00 0.00 0.00; Zn 0.65 0.53 1.68; In 0.36 -1.58 -1.25; In 2.03 1.28 -1.09; O 0.91 0.01 -2.60; Zn -2.69 -0.85 0.48; O -0.72 2.67 -1.32; O -0.28 2.23 2.18; O 0.40 -3.18 0.28; O 3.23 -0.10 -0.16; O 0.44 -0.91 3.10; O -2.44 -0.29 2.28; In -0.52 1.49 -2.99; Zn 0.79 -2.54 2.13", "imaginary_wavenumber_cm⁻¹": 167, "over_the_lowest_site_eV": {"r²SCAN": 1.12, "HSE06": 1.43, "DD-PBE0": 1.46, "HISS": 1.81, "HSE06, relaxed": 1.47}, "prefactor_from_r²SCAN's_lowest_site_THz": {"100 °C": 230.0, "200 °C": 180.0, "300 °C": 160.0, "400 °C": 140.0}, "share_of_the_network's_resistance_in_r²SCAN": {"100 °C": "7%", "400 °C": "5%"}}, {"step": "O moves into the vacancy", "top": "a saddle", "sites": ["In2Ga", "In2Zn"], "O_moves_Å": 2.29, "film's_change": {"furthest_move": "O by 2.29 Å", "move_over_0.5_Å": "8 O, 1 In, 2 Zn and 1 Ga", "bonds_broken": "2 In–O and 4 Zn–O", "bonds_made": "3 In–O, 2 Ga–O and 2 Zn–O"}, "moving_O's_metals": "In at 1.98 Å (4 O), In at 2.09 Å (5 O), In at 2.12 Å (5 O)", "atoms_within_3.5_Å_of_the_moving_O_xyz": "O 0.00 0.00 0.00; In 0.49 -0.16 -1.91; In -0.98 -1.52 1.04; In 0.98 1.28 1.37; O -0.14 -0.17 2.63; O 0.61 -2.59 0.20; O -0.37 2.66 0.53; Ga 2.18 -1.73 0.39; O 2.44 -0.36 1.55; O -0.24 1.54 -2.80; O -0.30 -1.84 -2.75; O -2.47 -2.27 -0.35; O 2.26 0.82 -2.43", "imaginary_wavenumber_cm⁻¹": 63, "over_the_lowest_site_eV": {"r²SCAN": 1.07, "HSE06": 1.05, "DD-PBE0": 1.06, "HISS": 1.14, "HSE06, relaxed": 1.08}, "prefactor_from_r²SCAN's_lowest_site_THz": {"100 °C": 27.0, "200 °C": 28.0, "300 °C": 28.0, "400 °C": 28.0}, "share_of_the_network's_resistance_in_r²SCAN": {"100 °C": "2%", "400 °C": "1%"}, "sets_the_barrier_in": ["r²SCAN", "HSE06"]}, {"step": "O moves into the vacancy", "top": "a saddle", "sites": ["In3Zn", "In2Zn"], "O_moves_Å": 1.77, "film's_change": {"furthest_move": "O by 1.77 Å", "move_over_0.5_Å": "2 O, 1 Zn and 1 In", "bonds_broken": "1 In–O and 2 Zn–O", "bonds_made": "2 In–O"}, "moving_O's_metals": "Zn at 1.97 Å (4 O), Zn at 2.04 Å (4 O), In at 2.08 Å (5 O)", "atoms_within_3.5_Å_of_the_moving_O_xyz": "O 0.00 0.00 0.00; Zn 0.16 -1.09 -1.63; Zn -1.04 1.75 0.13; In 1.45 -0.13 1.48; O -2.14 1.03 1.54; In -2.60 -0.86 1.04; O 2.04 -0.52 -2.25; O -1.64 -0.89 -2.48; O -1.53 2.16 -1.70; O 0.75 -1.71 2.65; O 3.12 1.09 0.51; In 2.87 1.15 -1.46; O 3.02 -1.39 0.83", "imaginary_wavenumber_cm⁻¹": 48, "over_the_lowest_site_eV": {"r²SCAN": 0.96, "HSE06": 1.03, "DD-PBE0": 1.06, "HISS": 1.31}, "prefactor_from_r²SCAN's_lowest_site_THz": {"100 °C": 20.0, "200 °C": 17.0, "300 °C": 15.0, "400 °C": 14.0}, "share_of_the_network's_resistance_in_r²SCAN": {"100 °C": "1%", "400 °C": "1%"}, "sets_the_barrier_in": ["HISS"], "notes": ["Here, a run in relaxed HSE06 failed."]}], "long-range_barrier_eV": {"r²SCAN": 1.07, "HSE06": 1.05, "DD-PBE0": 1.07, "HISS": 1.31, "HSE06, relaxed": 1.09}, "its_range_across_methods": {"eV": 0.25, "percent_of_their_mean": 23}, "that_barrier_plus_the_lowest_site's_formation_energy_eV": {"r²SCAN": 2.75, "HSE06": 2.95, "DD-PBE0": 3.66, "HISS": 4.16, "HSE06, relaxed": 3.0}, "plainly_relaxed_vacancies_over_the_lowest_site_in_r²SCAN_eV": {"least": 0.05, "median": 1.4}, "level_(+2/0)_between_the_lowest_forms,_from_the_conduction_edge_eV": {"r²SCAN": 0.42, "HSE06": 0.25, "DD-PBE0": -0.08, "HISS": 0.0, "HSE06, relaxed": 0.24}, "diffusivity": {"100 °C": {"log10_of_D_in_cm²/s": {"r²SCAN": -15.3, "HSE06": -15.2, "DD-PBE0": -15.4, "HISS": -18.4, "HSE06, relaxed": -15.6}, "range_in_decades": 3.1, "log10_of_D_at_the_edge": {"r²SCAN": -15.3, "HSE06": -15.2, "DD-PBE0": -17.6, "HISS": -18.6, "HSE06, relaxed": -15.6}}, "200 °C": {"log10_of_D_in_cm²/s": {"r²SCAN": -12.4, "HSE06": -12.3, "HISS": -14.7}, "range_in_decades": 2.4, "log10_of_D_at_the_edge": {"r²SCAN": -12.4, "HSE06": -12.3, "DD-PBE0": -14.1, "HISS": -14.9}}, "300 °C": {"log10_of_D_in_cm²/s": {"r²SCAN": -10.5, "HSE06": -10.4, "DD-PBE0": -10.6, "HISS": -12.3, "HSE06, relaxed": -10.5}, "range_in_decades": 1.8, "log10_of_D_at_the_edge": {"r²SCAN": -10.5, "HSE06": -10.4, "HSE06, relaxed": -10.5}}, "400 °C": {"log10_of_D_in_cm²/s": {"r²SCAN": -9.2, "HSE06": -9.2, "DD-PBE0": -9.3, "HISS": -10.6, "HSE06, relaxed": -9.2}, "range_in_decades": 1.5, "log10_of_D_at_the_edge": {"r²SCAN": -9.2, "HSE06": -9.2, "DD-PBE0": -10.1, "HISS": -10.8, "HSE06, relaxed": -9.2}}}, "Arrhenius_fit_of_D": {"activation_energy_eV": {"r²SCAN": 1.01, "HSE06": 1.0, "DD-PBE0": 1.03, "HISS": 1.29, "HSE06, relaxed": 1.06}, "log10_of_D0_in_cm²/s": {"r²SCAN": -1.6, "HSE06": -1.6, "DD-PBE0": -1.6, "HISS": -1.0, "HSE06, relaxed": -1.2}}, "notes": ["The defect was undone at 42 minima of charge +2, and the film gained under 0.05 eV at each.", "In relaxed HSE06 the barrier rests on a top that has only its HSE06 single point, moved as the others' were.", "At 3 of the converged sites and tops the run in relaxed HSE06 failed or moved away, so the HSE06 single point stands in, plus the others' mean change on relaxing."], "run_times": ["rough r²SCAN relaxations of a search, in our DFT code, 159 runs (168 atoms): 52 to 1,853 s each on 4 vCPUs (AMD EPYC, Intel Xeon).", "rough r²SCAN searches for saddles, from guesses or nudged elastic bands, with their descents, in our DFT code, 218 runs (167 atoms): 573 to 5,834 s each on 4 vCPUs (AMD EPYC, Intel Xeon).", "rough r²SCAN nudged elastic bands with twice the images, and their saddles and descents, in our DFT code, 3 runs (167 atoms): 845 to 1,808 s each on 8 vCPUs (AMD EPYC).", "r²SCAN relaxation and single point, in our DFT code, 6 runs (167 atoms): 157 to 847 s each on 8 vCPUs (AMD EPYC, Intel Xeon).", "single points in HSE06, DD-PBE0, HISS, with the search for lower states, in our DFT code, 9 runs (167 atoms): 655 to 1,267 s each on 16 vCPUs (AMD EPYC, Intel Xeon).", "HSE06 relaxation and single point, in our DFT code, 4 runs (167 atoms): 357 to 810 s each on 16 vCPUs (AMD EPYC, Intel Xeon).", "the whole cell's rough r²SCAN force constants, by finite differences, in our DFT code, 11 runs (167 atoms): 6,092 to 8,813 s each on 4 vCPUs (AMD EPYC).", "single points in HSE06, DD-PBE0, HISS, with the search for lower states, in our DFT code, 7 runs (167 atoms): 41 to 62 s each on one H100.", "HSE06 relaxation and single point, in our DFT code, 2 runs (167 atoms): 22 to 30 s each on one H100.", "the whole cell's rough r²SCAN force constants, by finite differences, in our DFT code, 5 runs (167 atoms): 129 to 147 s each on one H100.", "r²SCAN saddle search and single point, in our DFT code, 10 runs (167 atoms): 183 to 630 s each on 8 vCPUs (AMD EPYC, Intel Xeon).", "HSE06 saddle search and single point, in our DFT code, 4 runs (167 atoms): 697 to 1,431 s each on 16 vCPUs (AMD EPYC).", "HSE06 saddle search and single point, in our DFT code, 4 runs (167 atoms): 33 to 40 s each on one H100.", "the molecule O₂ in each method, in our DFT code (2 atoms): 46 s on one H200."]}